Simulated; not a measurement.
{"series": "Selective deposition: HfCl₄ [hafnium tetrachloride] on a layer of SiPh(OMe)₃ [trimethoxy(phenyl)silane] on each surface", "what_changes": "the surface", "about": "These values are gathered from the members' own records, and the series may have further members that aren't given here. A pair of members is compared in the methods that have both. The methods disagree on it if two put it in opposite orders, each by more than any stated margin, and it's otherwise too close to tell if one is within that margin. Signs are counted likewise. A percentage is null where the mean size is within the margin. Agreement between methods doesn't show that they're right.", "quantities": [{"quantity": "the whole precursor's adsorption energy on the full layer, in eV", "methods_and_checks": ["Plane-wave PAW DFT on slabs in the DFT code. Learned potentials proposed the structures, r²SCAN+rVV10 converged them, and any other method is a single point on those. Energies have no zero-point terms. Each member has the fastest of its searched reactions, by transition-state theory at 250 °C and 10 Pa, so the sort can change along the series. A product can fall back until its by-product leaves, or until a further step uses it up, which is assumed to take a second. An H atom that splits off an arriving molecule on a metal is assumed not to return. The layer is one packing in a small periodic cell, on an ideal slab, and a missing molecule repeats in every cell. A real layer has a range of gaps, and boundaries and dirt, and can spread aside to make room. A co-reactant can also change it, as by hydrolysing a silane's remaining ligands. So these numbers don't say whether a real film grows. No barrier in a layer has been checked against a measurement. Forty cases on layers were searched again, from another seed and with twice the effort. In r²SCAN+rVV10, 76 bound states moved by 0.06 eV on average (5% of the binding), and three were lower by 0.2 to 0.9 eV. 126 reactions' tops moved by 0.15 eV (13% of their mean distance from the gas's level): 12 were lower by 0.2 to 1.3 eV, and 14 higher by 0.2 to 1.0. So the fastest rate at 250 °C moved over a hundredfold on 17 of 75 faces. Both searches share their potentials and their rules for sites, and can miss the same path. These are calculated steps on ideal slabs, and no forecast of whether or where a film grows, even where the methods agree. A rule that we built on such steps called 22 of 50 published cases of selective deposition rightly (44%), where always saying “no selectivity” gets 25."], "members": [{"member": "amorphous HfO₂ with 6.7 OH per nm²", "r²SCAN+rVV10": -0.99, "rev-vdW-DF2": -0.73, "optB88-vdW": -0.97, "HSE06-D3(BJ)": -1.05, "ωB97M-V": -1.17}, {"member": "amorphous SiO₂ with 4.1 OH per nm²", "r²SCAN+rVV10": -1.46, "rev-vdW-DF2": -1.06, "optB88-vdW": -1.38, "HSE06-D3(BJ)": -1.41, "ωB97M-V": -1.64}, {"member": "bare W(110)", "r²SCAN+rVV10": -1.64, "rev-vdW-DF2": -1.33, "optB88-vdW": -1.44}], "agreement": {"margin": 0.1, "all methods": {"on_each_member's_sign": {"agree": 3, "disagree": 0}, "on_each_pair's_order": {"agree": 2, "disagree": 0, "too_close_to_tell": 1}}, "rev-vdW-DF2 against r²SCAN+rVV10": {"on_each_member's_sign": {"agree": 3, "disagree": 0}, "on_each_pair's_order": {"agree": 3, "disagree": 0}, "mean_difference": 0.323, "mean_absolute_difference_as_percent_of_the_mean_size": 23.7, "mean_absolute_difference_in_changes_between_members_as_percent_of_their_mean_size": 21.5}, "optB88-vdW against r²SCAN+rVV10": {"on_each_member's_sign": {"agree": 3, "disagree": 0}, "on_each_pair's_order": {"agree": 2, "disagree": 0, "too_close_to_tell": 1}, "mean_difference": 0.1, "mean_absolute_difference_as_percent_of_the_mean_size": 7.3, "mean_absolute_difference_in_changes_between_members_as_percent_of_their_mean_size": 27.7}, "HSE06-D3(BJ) against r²SCAN+rVV10": {"on_each_member's_sign": {"agree": 2, "disagree": 0}, "on_each_pair's_order": {"agree": 1, "disagree": 0}, "mean_difference": -0.005, "mean_absolute_difference_as_percent_of_the_mean_size": 4.5, "mean_absolute_difference_in_changes_between_members_as_percent_of_their_mean_size": 23.4}, "ωB97M-V against r²SCAN+rVV10": {"on_each_member's_sign": {"agree": 2, "disagree": 0}, "on_each_pair's_order": {"agree": 1, "disagree": 0}, "mean_difference": -0.18, "mean_absolute_difference_as_percent_of_the_mean_size": 14.7, "mean_absolute_difference_in_changes_between_members_as_percent_of_their_mean_size": 0.0}}}, {"quantity": "the energy of the fastest reaction's top on the full layer, from the reactants, in eV", "methods_and_checks": ["Plane-wave PAW DFT on slabs in the DFT code. Learned potentials proposed the structures, r²SCAN+rVV10 converged them, and any other method is a single point on those. Energies have no zero-point terms. Each member has the fastest of its searched reactions, by transition-state theory at 250 °C and 10 Pa, so the sort can change along the series. A product can fall back until its by-product leaves, or until a further step uses it up, which is assumed to take a second. An H atom that splits off an arriving molecule on a metal is assumed not to return. The layer is one packing in a small periodic cell, on an ideal slab, and a missing molecule repeats in every cell. A real layer has a range of gaps, and boundaries and dirt, and can spread aside to make room. A co-reactant can also change it, as by hydrolysing a silane's remaining ligands. So these numbers don't say whether a real film grows. No barrier in a layer has been checked against a measurement. Forty cases on layers were searched again, from another seed and with twice the effort. In r²SCAN+rVV10, 76 bound states moved by 0.06 eV on average (5% of the binding), and three were lower by 0.2 to 0.9 eV. 126 reactions' tops moved by 0.15 eV (13% of their mean distance from the gas's level): 12 were lower by 0.2 to 1.3 eV, and 14 higher by 0.2 to 1.0. So the fastest rate at 250 °C moved over a hundredfold on 17 of 75 faces. Both searches share their potentials and their rules for sites, and can miss the same path. These are calculated steps on ideal slabs, and no forecast of whether or where a film grows, even where the methods agree. A rule that we built on such steps called 22 of 50 published cases of selective deposition rightly (44%), where always saying “no selectivity” gets 25."], "members": [{"member": "amorphous HfO₂ with 6.7 OH per nm²", "note": "O–H* + HfCl₄ → O–HfCl₃* + HCl. Somewhere on its path other bonds changed too, or an inhibitor was pushed up.", "r²SCAN+rVV10": 0.39, "rev-vdW-DF2": 0.64, "optB88-vdW": 0.36, "HSE06-D3(BJ)": 0.3, "ωB97M-V": 0.24}, {"member": "amorphous SiO₂ with 4.1 OH per nm²", "note": "O–H* + HfCl₄ → O–HfCl₃* + HCl.", "r²SCAN+rVV10": -0.76, "rev-vdW-DF2": -0.44, "optB88-vdW": -0.73, "HSE06-D3(BJ)": -0.68, "ωB97M-V": -0.78}, {"member": "bare W(110)", "note": "HfCl₄ → HfCl₃* + Cl*.", "r²SCAN+rVV10": -1.23, "rev-vdW-DF2": -0.95, "optB88-vdW": -1.06}], "agreement": {"margin": 0.1, "all methods": {"on_each_member's_sign": {"agree": 3, "disagree": 0}, "on_each_pair's_order": {"agree": 3, "disagree": 0}}, "rev-vdW-DF2 against r²SCAN+rVV10": {"on_each_member's_sign": {"agree": 3, "disagree": 0}, "on_each_pair's_order": {"agree": 3, "disagree": 0}, "mean_difference": 0.283, "mean_absolute_difference_as_percent_of_the_mean_size": 35.7, "mean_absolute_difference_in_changes_between_members_as_percent_of_their_mean_size": 4.3}, "optB88-vdW against r²SCAN+rVV10": {"on_each_member's_sign": {"agree": 3, "disagree": 0}, "on_each_pair's_order": {"agree": 3, "disagree": 0}, "mean_difference": 0.0567, "mean_absolute_difference_as_percent_of_the_mean_size": 9.7, "mean_absolute_difference_in_changes_between_members_as_percent_of_their_mean_size": 12.3}, "HSE06-D3(BJ) against r²SCAN+rVV10": {"on_each_member's_sign": {"agree": 2, "disagree": 0}, "on_each_pair's_order": {"agree": 1, "disagree": 0}, "mean_difference": -0.005, "mean_absolute_difference_as_percent_of_the_mean_size": 14.8, "mean_absolute_difference_in_changes_between_members_as_percent_of_their_mean_size": 14.8}, "ωB97M-V against r²SCAN+rVV10": {"on_each_member's_sign": {"agree": 2, "disagree": 0}, "on_each_pair's_order": {"agree": 1, "disagree": 0}, "mean_difference": -0.085, "mean_absolute_difference_as_percent_of_the_mean_size": 14.8, "mean_absolute_difference_in_changes_between_members_as_percent_of_their_mean_size": 11.3}}}, {"quantity": "the whole precursor's adsorption energy on the layer with one molecule missing, in eV", "methods_and_checks": ["Plane-wave PAW DFT on slabs in the DFT code. Learned potentials proposed the structures, r²SCAN+rVV10 converged them, and any other method is a single point on those. Energies have no zero-point terms. Each member has the fastest of its searched reactions, by transition-state theory at 250 °C and 10 Pa, so the sort can change along the series. A product can fall back until its by-product leaves, or until a further step uses it up, which is assumed to take a second. An H atom that splits off an arriving molecule on a metal is assumed not to return. The layer is one packing in a small periodic cell, on an ideal slab, and a missing molecule repeats in every cell. A real layer has a range of gaps, and boundaries and dirt, and can spread aside to make room. A co-reactant can also change it, as by hydrolysing a silane's remaining ligands. So these numbers don't say whether a real film grows. No barrier in a layer has been checked against a measurement. Forty cases on layers were searched again, from another seed and with twice the effort. In r²SCAN+rVV10, 76 bound states moved by 0.06 eV on average (5% of the binding), and three were lower by 0.2 to 0.9 eV. 126 reactions' tops moved by 0.15 eV (13% of their mean distance from the gas's level): 12 were lower by 0.2 to 1.3 eV, and 14 higher by 0.2 to 1.0. So the fastest rate at 250 °C moved over a hundredfold on 17 of 75 faces. Both searches share their potentials and their rules for sites, and can miss the same path. These are calculated steps on ideal slabs, and no forecast of whether or where a film grows, even where the methods agree. A rule that we built on such steps called 22 of 50 published cases of selective deposition rightly (44%), where always saying “no selectivity” gets 25."], "members": [{"member": "amorphous HfO₂ with 6.7 OH per nm²", "r²SCAN+rVV10": -2.51, "rev-vdW-DF2": -2.1, "optB88-vdW": -2.47, "HSE06-D3(BJ)": -2.6, "ωB97M-V": -2.8}, {"member": "amorphous SiO₂ with 4.1 OH per nm²", "r²SCAN+rVV10": -1.35, "rev-vdW-DF2": -1.14, "optB88-vdW": -1.46, "HSE06-D3(BJ)": -1.5, "ωB97M-V": -1.45}, {"member": "bare W(110)", "r²SCAN+rVV10": -3.14, "rev-vdW-DF2": -2.76, "optB88-vdW": -2.77}], "agreement": {"margin": 0.1, "all methods": {"on_each_member's_sign": {"agree": 3, "disagree": 0}, "on_each_pair's_order": {"agree": 3, "disagree": 0}}, "rev-vdW-DF2 against r²SCAN+rVV10": {"on_each_member's_sign": {"agree": 3, "disagree": 0}, "on_each_pair's_order": {"agree": 3, "disagree": 0}, "mean_difference": 0.333, "mean_absolute_difference_as_percent_of_the_mean_size": 14.3, "mean_absolute_difference_in_changes_between_members_as_percent_of_their_mean_size": 11.2}, "optB88-vdW against r²SCAN+rVV10": {"on_each_member's_sign": {"agree": 3, "disagree": 0}, "on_each_pair's_order": {"agree": 3, "disagree": 0}, "mean_difference": 0.1, "mean_absolute_difference_as_percent_of_the_mean_size": 7.4, "mean_absolute_difference_in_changes_between_members_as_percent_of_their_mean_size": 26.8}, "HSE06-D3(BJ) against r²SCAN+rVV10": {"on_each_member's_sign": {"agree": 2, "disagree": 0}, "on_each_pair's_order": {"agree": 1, "disagree": 0}, "mean_difference": -0.12, "mean_absolute_difference_as_percent_of_the_mean_size": 6.2, "mean_absolute_difference_in_changes_between_members_as_percent_of_their_mean_size": 5.2}, "ωB97M-V against r²SCAN+rVV10": {"on_each_member's_sign": {"agree": 2, "disagree": 0}, "on_each_pair's_order": {"agree": 1, "disagree": 0}, "mean_difference": -0.195, "mean_absolute_difference_as_percent_of_the_mean_size": 10.1, "mean_absolute_difference_in_changes_between_members_as_percent_of_their_mean_size": 16.4}}}, {"quantity": "the energy of the fastest reaction's top on the layer with one molecule missing, from the reactants, in eV", "methods_and_checks": ["Plane-wave PAW DFT on slabs in the DFT code. Learned potentials proposed the structures, r²SCAN+rVV10 converged them, and any other method is a single point on those. Energies have no zero-point terms. Each member has the fastest of its searched reactions, by transition-state theory at 250 °C and 10 Pa, so the sort can change along the series. A product can fall back until its by-product leaves, or until a further step uses it up, which is assumed to take a second. An H atom that splits off an arriving molecule on a metal is assumed not to return. The layer is one packing in a small periodic cell, on an ideal slab, and a missing molecule repeats in every cell. A real layer has a range of gaps, and boundaries and dirt, and can spread aside to make room. A co-reactant can also change it, as by hydrolysing a silane's remaining ligands. So these numbers don't say whether a real film grows. No barrier in a layer has been checked against a measurement. Forty cases on layers were searched again, from another seed and with twice the effort. In r²SCAN+rVV10, 76 bound states moved by 0.06 eV on average (5% of the binding), and three were lower by 0.2 to 0.9 eV. 126 reactions' tops moved by 0.15 eV (13% of their mean distance from the gas's level): 12 were lower by 0.2 to 1.3 eV, and 14 higher by 0.2 to 1.0. So the fastest rate at 250 °C moved over a hundredfold on 17 of 75 faces. Both searches share their potentials and their rules for sites, and can miss the same path. These are calculated steps on ideal slabs, and no forecast of whether or where a film grows, even where the methods agree. A rule that we built on such steps called 22 of 50 published cases of selective deposition rightly (44%), where always saying “no selectivity” gets 25."], "members": [{"member": "amorphous HfO₂ with 6.7 OH per nm²", "note": "O–H* + HfCl₄ → O–HfCl₃* + HCl. Somewhere on its path other bonds changed too, or an inhibitor was pushed up.", "r²SCAN+rVV10": -0.79, "rev-vdW-DF2": -0.48, "optB88-vdW": -0.73, "HSE06-D3(BJ)": -0.84, "ωB97M-V": -0.92}, {"member": "amorphous SiO₂ with 4.1 OH per nm²", "note": "O–H* + HfCl₄ → O–HfCl₃* + HCl.", "r²SCAN+rVV10": -0.75, "rev-vdW-DF2": -0.51, "optB88-vdW": -0.78, "HSE06-D3(BJ)": -0.69, "ωB97M-V": -0.85}, {"member": "bare W(110)", "note": "HfCl₄ → its products* (Hf–Cl parted). It's taken to have no barrier, which DFT didn't test."}], "agreement": {"margin": 0.1, "all methods": {"on_each_member's_sign": {"agree": 2, "disagree": 0}, "on_each_pair's_order": {"agree": 0, "disagree": 0, "too_close_to_tell": 1}}, "rev-vdW-DF2 against r²SCAN+rVV10": {"on_each_member's_sign": {"agree": 2, "disagree": 0}, "on_each_pair's_order": {"agree": 0, "disagree": 0, "too_close_to_tell": 1}, "mean_difference": 0.275, "mean_absolute_difference_as_percent_of_the_mean_size": 35.7, "mean_absolute_difference_in_changes_between_members_as_percent_of_their_mean_size": null}, "optB88-vdW against r²SCAN+rVV10": {"on_each_member's_sign": {"agree": 2, "disagree": 0}, "on_each_pair's_order": {"agree": 0, "disagree": 0, "too_close_to_tell": 1}, "mean_difference": 0.015, "mean_absolute_difference_as_percent_of_the_mean_size": 5.8, "mean_absolute_difference_in_changes_between_members_as_percent_of_their_mean_size": null}, "HSE06-D3(BJ) against r²SCAN+rVV10": {"on_each_member's_sign": {"agree": 2, "disagree": 0}, "on_each_pair's_order": {"agree": 0, "disagree": 0, "too_close_to_tell": 1}, "mean_difference": 0.005, "mean_absolute_difference_as_percent_of_the_mean_size": 7.1, "mean_absolute_difference_in_changes_between_members_as_percent_of_their_mean_size": null}, "ωB97M-V against r²SCAN+rVV10": {"on_each_member's_sign": {"agree": 2, "disagree": 0}, "on_each_pair's_order": {"agree": 0, "disagree": 0, "too_close_to_tell": 1}, "mean_difference": -0.115, "mean_absolute_difference_as_percent_of_the_mean_size": 14.9, "mean_absolute_difference_in_changes_between_members_as_percent_of_their_mean_size": null}}}]}